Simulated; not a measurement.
{"reaction": "GaFI2 + HI → GaI3 + HF", "what": "Protolysis in the gas: the I of HI takes the place of F on Ga, and that leaves with its H.", "about": "One reaction of two uncharged molecules in the gas. The first is a precursor for atomic layer or chemical vapour deposition, a fragment of one or the product of its earlier exchanges, and the other a co-reactant, etchant, by-product or radical that it may meet. Such reactions run where doses overlap, and are only analogues of those on a surface. The reaction was listed by rule, so the same pair may react faster in another way, and its molecules may never have been made. Each is taken as a monomer, though some, such as BH3 and many of Al's, dimerise. Formulas show which atoms are joined, and no multiple bonds.", "method": {"program": "PySCF 2.15.1, in Gaussian basis sets with density fitting. Elements beyond Kr have scalar-relativistic core potentials, and lighter ones no relativity.", "search": "The learned potential OrbMol-v2 searched each molecule's shapes, conformers and spins. It sought the path from random guesses with the bonds half made, and by drawing the free molecules together, and followed each saddle down on both sides. Isomers of one complex are taken to interconvert freely.", "structures": "The lowest few forms of each molecule and the lowest path's saddles were relaxed in ωB97X-D3(BJ), in def2-TZVP with def2-SVP on C and H. So were that path's intermediates, and the reactants' complex and the deepest one where the potential binds them by over 34 kJ/mol, in one whole spin. That functional also gave the harmonic vibrations (by finite differences), the dipoles, the Mayer bond orders and the Hirshfeld charges, whose free atoms are spherical, spin-restricted Hartree–Fock ones.", "energies": "Single points on those structures in def2-TZVPD, with no counterpoise correction. ωB97M-V is the main method, and each molecule has the spin that is lowest in it. Open shells are unrestricted, and so is a singlet saddle, pair's complex or molecule with a partly filled d shell, where ωB97X-D3(BJ) finds that lower. Those states were tested for stability only in that functional, from which the others start. The d⁰ molecules of Cr, Ru and Os were tested too, unless a doubt says otherwise, but are taken as open shells only where all four functionals prefer that by 8 kJ/mol or more, since exact exchange favours it. Other singlet molecules are restricted and untested. r²SCAN has no exact exchange, and usually puts barriers too low. Spin–orbit coupling is left out, but for the levels of free O, OH and halogen atoms, which are from separate first-order PBE0 runs in our DFT code.", "CCSD(T)": "On restricted Hartree–Fock orbitals with a frozen core, in def2-TZVPP, plus MP2's change on going to def2-QZVPP. It isn't extrapolated to a complete basis. Transition metals' outer s and p shells, and the d shells of Ga to Br and In to I, are correlated in these valence bases with no counterpoise correction, which overbinds their saddles and complexes (by up to 26 kJ/mol, or 39%, in a few tests in MP2).", "thermal_terms": "Ideal gases at 1 bar, of rigid rotors with unscaled harmonic vibrations, each in one conformer. The entropy of modes under about 100 cm⁻¹ is damped by Grimme's formula. All the methods share these terms.", "rates": "Transition-state theory from the free reactants over each saddle, with Eckart's tunnelling. That is in series with their meeting, as hard spheres 5 Å across, and with the products' parting, by detailed balance with such a meeting (or for a single product, with its falling apart at kT/h). They're forward rates, in the limit of high pressure, with any complex in a steady state. An error of 10 kJ/mol changes one eightfold at 300 °C. The shared entropies' error can be tenfold too, and isn't in the spread."}, "known_errors": ["Against measurements on small molecules, ωB97M-V missed three of our five marks. Its reaction enthalpies are off by 7 kJ/mol on average (8%) in 27 cases with no transition metal, which passed, and by 20 (24%) in 14 with one, which missed. Its 16 rates of abstraction are off threefold on average, which passed. Its 12 other rates are off twentyfold, and their changes between like cases by 106%, which missed. The worst are its only two of transition metals: Ti(NMe2)4 with NH3 is ten million times too slow, for no known reason, and Fe(CO)4 with H2, which changes spin, 20,000 times too fast. Its 20 activation energies are off by 7 kJ/mol (42%), which missed. In that order CCSD(T), which lacks that Ti case, is off by 6%, 16%, elevenfold, eightfold and 21%. Four more cases have no calculated rate. Nearly all the rates are of silanes and germanes, and none is of Mo, W, Ru, Rh or Ir, nor of an exchange between centres, a silylation, an addition to an oxo or a transfer of O.", "In 47 random cases with a rate, most of them small, a separate search from other random starts gave one over ten times higher in 1 (2%), by 300,000 times, and over ten times lower in 2.", "DFT refines only the potential's lowest saddle for a stage, unless that fails. "], "molecules": {"GaFI2": {"spin": "singlet", "reacting_bonds": ["Ga–F 1.75 Å, order 1.01"], "charges_e": ["Ga +0.46"], "dipole_D": 1.55, "symmetry_number": 2}, "HI": {"spin": "singlet", "reacting_bonds": ["H–I 1.61 Å, order 0.99"], "dipole_D": 0.51, "symmetry_number": 1}, "GaI3": {"spin": "singlet", "reacting_bonds": ["Ga–I 2.44 Å, order 1.18"], "charges_e": ["Ga +0.32"], "dipole_D": 0.01, "symmetry_number": 6}, "HF": {"spin": "singlet", "reacting_bonds": ["H–F 0.93 Å, order 0.97"], "dipole_D": 1.9, "symmetry_number": 1}}, "reaction_enthalpy_at_298_K_kJ_mol": {"ωB97M-V": -38.0, "PW6B95-D3(BJ)": -44.6, "PBE0-D3(BJ)": -49.7, "r²SCAN-D4": -36.1, "CCSD(T)": -46.0, "range": "13.6 kJ/mol, 32% of their mean size", "signs": "agree"}, "of_which_zero_point_kJ_mol": 6.7, "reaction_entropy_at_298_K_J_mol_K": -17.2, "ωB97M-V_reaction_free_energy_at_1_bar_kJ_mol": {"100 °C": -31.3, "200 °C": -29.0, "300 °C": -26.7, "400 °C": -24.4}, "paths": [{"whole_spin": "singlet", "tries": 192, "path": "The lowest found. A lower one may exist.", "stages": [{"saddle_between": "the reactants' complex and the products' complex, by descents in DFT", "imaginary_mode_cm-1": "579i", "enthalpy_over_the_free_reactants_at_298_K_kJ_mol": {"ωB97M-V": -9.7, "PW6B95-D3(BJ)": -12.9, "PBE0-D3(BJ)": -22.2, "r²SCAN-D4": -23.6, "CCSD(T)": -11.5, "range": "13.9 kJ/mol, 87% of their mean size", "signs": "agree"}, "of_which_zero_point_kJ_mol": 0.2, "entropy_at_298_K_J_mol_K": -149.2, "parting": ["Ga–F 1.86 Å, order 0.70", "H–I 1.73 Å, order 0.74"], "forming": ["Ga–I 2.74 Å, order 0.52", "H–F 1.44 Å, order 0.19"], "charge_on_the_first_reactants_atoms_e": -0.15, "structure_Å": "Ga 0.00 0.00 0.00; F -1.72 0.51 0.49; I 0.25 -2.42 -0.18; I 1.71 1.51 0.88; I -0.98 1.00 -2.35; H -1.88 0.94 -0.88"}]}], "rates": {"°C": [100, 200, 300, 400], "log10_rate_constant_cm3_per_molecule_and_s": {"ωB97M-V": [-12.9, -13.1, -13.2, -13.2], "PW6B95-D3(BJ)": [-12.5, -12.7, -12.9, -12.9], "PBE0-D3(BJ)": [-11.2, -11.7, -12.0, -12.2], "r²SCAN-D4": [-11.0, -11.5, -11.9, -12.1], "CCSD(T)": [-12.7, -12.9, -13.0, -13.0], "range": [1.9, 1.6, 1.3, 1.1]}, "ωB97M-V_log10_chance_per_collision": [-3.3, -3.5, -3.6, -3.7], "ωB97M-V_limited_at_300_°C_by": "a saddle", "ωB97M-V_tunnelling_factor_at_the_highest_saddle": [1.0, 1.0, 1.0, 1.0]}, "doubts": ["Some of these results are doubtful; see the notes after them."], "notes_on_the_results": {"doubts": ["Its highest saddle lies below the free reactants in electronic energy, where transition-state theory overstates the rate. No barrier was sought on the way into the complex before it."]}, "run_times": ["search over shapes, conformers and spins, with the learned potential OrbMol-v2, 4 runs (2 to 4 atoms): 7 to 18 s each on 4 vCPUs (AMD EPYC, Intel Xeon).", "ωB97X-D3(BJ) relaxations and vibrations, and single points in four functionals, in PySCF, 2 runs (4 atoms): 123 to 602 s each on 8 vCPUs (AMD EPYC).", "ωB97X-D3(BJ) relaxations and vibrations, and single points in four functionals, in PySCF, 2 runs (2 atoms): 10 to 11 s each on 4 vCPUs (AMD EPYC).", "search for a reaction's path, with the learned potential OrbMol-v2, 2 runs (6 atoms): 62 to 168 s each on 16 vCPUs (AMD EPYC, Intel Xeon).", "ωB97X-D3(BJ) saddle search and vibrations, and single points in four functionals, in PySCF (6 atoms): 1,145 s on 8 vCPUs (AMD EPYC).", "CCSD(T) in a triple-zeta basis, and MP2 in that and a quadruple-zeta one, in PySCF (6 atoms): 1,185 s on 16 vCPUs (AMD EPYC).", "CCSD(T) in a triple-zeta basis, and MP2 in that and a quadruple-zeta one, in PySCF, 2 runs (4 atoms): 266 to 552 s each on 8 vCPUs (AMD EPYC, Intel Xeon).", "CCSD(T) in a triple-zeta basis, and MP2 in that and a quadruple-zeta one, in PySCF, 2 runs (2 atoms): 4 to 5 s each on 4 vCPUs (AMD EPYC)."]}